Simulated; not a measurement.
{"material": "perovskite KTaO₃ with 4 Na for K in 8 formula units, with its cations in a quasi-random order, stress-free", "wanted": "its energy against competing phases", "series": ["perovskite KTaO₃ with n times 1 Na for K, with its cations in a quasi-random order, stress-free: the share changes"], "method": "Plane-wave PAW DFT in VASP 6.6.1 (a patched build, r10), at 0 K and without spin, in a neutral periodic cell, K₄Na₄Ta₈O₂₄. It has a cutoff of 600 eV, mostly the GW potentials, a correction for Pulay stress, and 8 k-points, moved a quarter of a step off Γ. Its cations' order is the one in that cell whose pair correlations are nearest to a random alloy's. The learned potential PET-MAD searched for distortions from 34 shaken starts, and PBEsol relaxed its lowest 2 minima and went on from the lowest. As the cell repeats, its added Na atoms form an endless network of sites under 4 Å apart. Each functional relaxed the atoms and the lattice itself, and went on downhill wherever a vibration at Γ was unstable, alone or with a strain, whose stiffness was taken from the learned potential. So only distortions with this cell's period were tried. Each other phase has its own search and relaxations, in a cell and on a k-mesh of its own. HSE06's energies are for the r²SCAN+rVV10 structures, as PBEsol's on a fine k-mesh plus the hybrid's change from it on a coarse one.", "definitions": "A formula unit is that of the undoped host, KTaO₃, with its share of any added or missing atoms. Energies have no zero-point or thermal part, and no surfaces. A cell's framework is the bonds of the cations on Ta's sites, up to 1.3 times each one's mean length. The cell counts as its phase while it keeps most of the ideal framework's bonds, gains few others, and keeps roughly its shape, so it may be tilted, distorted, or rebuilt around a dopant. Coordinations are Hoppe's effective ones. Other compounds of these elements, which weren't tried, may lie lower.", "known_errors": ["These energies have no check against measurements for such oxides.", "In four cases, finer k-meshes moved these energies by up to 1.5 meV per formula unit (6% of that difference), and HSE06's by up to 4 meV (1% of that one).", "A doped cell is one arrangement, and not an average over them. So the arrangement, and the cell's shape, can decide the sign of a change, and of a trend with the share.", "The learned potential slightly favours polar forms. Of the first 135 cells that were searched again from another seed, two ended lower, by 1 and 4 meV per formula unit. "], "a_formula_unit_could_split_into": {"perovskite KTaO₃": 0.5, "perovskite NaTaO₃": 0.5}, "its energy over the compounds into which it could split, in meV per formula unit": {"r²SCAN+rVV10": 78.0, "PBEsol": 45.9, "LDA": 69.2, "HSE06": 44.4, "methods_agree_on_the_sign": "yes"}, "each_phase_in_r²SCAN+rVV10": {"perovskite": {"space_group": "Pmmm", "a_b_c_A": [3.948, 3.947, 3.952], "volume_per_formula_unit_A3": 61.58, "mean_bond_A_and_coordination": {"K": [2.791, 11.6], "Na": [2.728, 10.8], "Ta": [1.982, 6.0]}, "framework's_bonds": {"ideal": 48, "lost": 0, "new": 0}, "largest_shift_from_an_ideal_site_A": 0.21, "HSE06_gap_eV": 3.71}, "perovskite KTaO₃": {"space_group": "Pm-3m", "a_b_c_A": [3.982, 3.982, 3.982], "volume_per_formula_unit_A3": 63.14, "mean_bond_A_and_coordination": {"K": [2.816, 12.0], "Ta": [1.991, 6.0]}, "framework's_bonds": {"ideal": 24, "lost": 0, "new": 0}, "largest_shift_from_an_ideal_site_A": 0.0, "HSE06_gap_eV": 3.58}, "perovskite NaTaO₃": {"space_group": "Pnma", "a_b_c_A": [3.866, 3.866, 3.871], "volume_per_formula_unit_A3": 57.84, "mean_bond_A_and_coordination": {"Na": [2.517, 7.7], "Ta": [1.979, 6.0]}, "framework's_bonds": {"ideal": 24, "lost": 0, "new": 0}, "largest_shift_from_an_ideal_site_A": 0.43, "HSE06_gap_eV": 4.28}}, "run_times": ["a search with the learned potential PET-MAD, 4 runs (20 to 40 atoms): 94 to 385 s each on 16 vCPUs (AMD EPYC, Intel Xeon).", "PBEsol relaxation in VASP, 5 runs (40 atoms): 422 to 904 s each on 32 vCPUs (AMD EPYC, Intel Xeon).", "PBEsol forces on displaced atoms in VASP, 3 runs (40 atoms): 737 to 1,238 s each on 32 vCPUs (AMD EPYC).", "r²SCAN+rVV10 relaxation in VASP, 2 runs (40 atoms): 1,114 to 1,555 s each on 32 vCPUs (AMD EPYC, Intel Xeon).", "PBEsol permittivity and Born charges by perturbation theory in VASP, 2 runs (40 atoms): 1,533 to 1,928 s each on 32 vCPUs (AMD EPYC).", "r²SCAN+rVV10 forces on displaced atoms in VASP, 6 runs (40 atoms): 732 to 1,103 s each on 32 vCPUs (AMD EPYC, Intel Xeon).", "r²SCAN+rVV10 forces on a crystal that slides across the grid in VASP, 6 runs (20 to 40 atoms): 260 to 2,107 s each on 16 vCPUs (AMD EPYC, Intel Xeon).", "r²SCAN+rVV10 relaxation under constant forces in VASP, 3 runs (40 atoms): 1,340 to 1,411 s each on 32 vCPUs (AMD EPYC).", "r²SCAN+rVV10 levels on a fine mesh in VASP (40 atoms): 975 s on 32 vCPUs (AMD EPYC).", "PBEsol relaxation under constant forces in VASP (40 atoms): 500 s on 32 vCPUs (AMD EPYC).", "PBEsol levels on a fine mesh in VASP, 2 runs (40 atoms): 310 to 717 s each on 32 vCPUs (AMD EPYC, Intel Xeon).", "LDA relaxation in VASP (40 atoms): 633 s on 32 vCPUs (Intel Xeon).", "LDA forces on displaced atoms in VASP, 2 runs (40 atoms): 634 to 1,275 s each on 32 vCPUs (AMD EPYC).", "LDA permittivity and Born charges by perturbation theory in VASP (40 atoms): 1,803 s on 32 vCPUs (Intel Xeon).", "LDA relaxation under constant forces in VASP (40 atoms): 340 s on 32 vCPUs (AMD EPYC).", "LDA levels on a fine mesh in VASP (40 atoms): 677 s on 32 vCPUs (AMD EPYC).", "HSE06 single point in VASP, 3 runs (20 to 40 atoms): 420 to 2,979 s each on 32 vCPUs (AMD EPYC).", "dielectric-dependent hybrid single point in VASP (40 atoms): 925 s on 32 vCPUs (Intel Xeon).", "PBEsol relaxation in VASP, 5 runs (20 atoms): 74 to 516 s each on 16 vCPUs (AMD EPYC, Intel Xeon).", "PBEsol forces on displaced atoms in VASP, 3 runs (20 atoms): 404 to 520 s each on 16 vCPUs (AMD EPYC, Intel Xeon).", "r²SCAN+rVV10 relaxation in VASP, 2 runs (20 atoms): 527 to 1,005 s each on 16 vCPUs (AMD EPYC, Intel Xeon).", "PBEsol permittivity and Born charges by perturbation theory in VASP, 2 runs (20 atoms): 509 to 524 s each on 16 vCPUs (AMD EPYC).", "r²SCAN+rVV10 forces on displaced atoms in VASP, 5 runs (20 atoms): 503 to 849 s each on 16 vCPUs (AMD EPYC, Intel Xeon).", "LDA relaxation in VASP, 2 runs (20 atoms): 160 to 279 s each on 16 vCPUs (AMD EPYC).", "LDA forces on displaced atoms in VASP, 3 runs (20 atoms): 144 to 421 s each on 16 vCPUs (AMD EPYC).", "PBEsol levels on a fine mesh in VASP, 2 runs (20 atoms): 158 to 189 s each on 16 vCPUs (AMD EPYC)."]}